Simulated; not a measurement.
{"title": "Ordered monolayers of R–COOH (R = biphenyl-4-yl) on bare monoclinic HfO₂(001)", "method": "Plane-wave PAW DFT in VASP 6.6.1, at 0 K with no vibrations. rev-vdW-DF2 relaxed the structures, and r²SCAN+rVV10, optB88-vdW and BEEF-vdW are single points on those. The three vdW-DFs use VASP's recommended PAW datasets at 500 eV, and r²SCAN+rVV10 harder ones at 600 eV. The single points have real-space projectors, a dipole correction and on a metal a finer mesh of k-points than the relaxations. Smearing is Gaussian, of 0.15 eV on a metal and otherwise 0.03, and energies are extrapolated to none. At each density, rigid molecules with extended chains were packed from random starts, the learned potential PET-MAD-S with D3 relaxed and varied the best of those, and DFT relaxed the lowest few. The free molecule is the lowest of up to four conformers, with its chain extended. A second search on the potential began from the lowest arrangements of the heads and their protons that it had found with ethyl tails.", "known_errors": "This kind of calculation missed our marks against measured monolayers, each of which was compared at its measured density, or else at the one with the lowest energy per molecule. For 33 layers the change of work function was off by 0.5 to 0.6 eV (69 to 87%, by the functional), mostly too negative, which is about as poor as guessing one value. Only 8 of those were measured from a clean face, and there rev-vdW-DF2 was off by 0.4 eV (56%). The tilts of 22 were off by 23° (109%), mostly too large. The thicknesses of 13 were off by 18%, and the densities of 18 by 19%, both mostly too small. The energies are unchecked. A second, harder search of 55 random layers found a packing over 0.1 eV lower for 3 of them, by up to 0.3 eV (16%). It moved their changes of work function, which depend strongly on the packing, by about 0.14 eV (12%) on average, and by up to 1.6 eV. Finer k-points moved 16 layers' energies by at most 0.02 eV (0.3% on average). The layer is a perfect crystal with at most three molecules in its cell, on a flat face. So small a cell can space the heads unevenly, which overstates a layer's crowding. A real layer has disordered chains, domains and pinholes, and may rebuild the face, as thiolates do on Cu, Ag and Au by binding adatoms. The search started from the stated form of the head, with acidic protons free to move, so another form may be lower. No barrier to forming the layer, or to its falling apart, was calculated. The energies leave out the entropy that a gas loses on binding, and any solvent, so they don't by themselves say which density forms. ", "face": {"name": "bare monoclinic HfO₂(001)", "made": "The slab was cut from the bulk crystal, with 4 trilayers, of which the lowest is held. Its back is bare and relaxed. It keeps the lattice constants of r²SCAN+rVV10, and was relaxed again in each layer's own cell.", "reference": "In some cells the clean face takes another form, which in rev-vdW-DF2 lowers its energy by 0.26 eV per nm², and changes its work function by +0.32 eV. The energies and changes of work function all count from that form, whose gain per area and vacuum level are from runs in one such cell."}, "molecule": {"formula": "C₁₃H₁₀O₂", "smiles": "OC(=O)c1ccc(cc1)c1ccccc1", "R": "biphenyl-4-yl"}, "equation": "R–COOH → RCOO* + H*", "notation": "* marks what is on the face, and a negative energy is downhill from the clean face and the gas. The H* is on one of the face's anions. A tilt is from the face's normal, and the thickness runs from the clean face's highest atom to each molecule's highest, both other than H, and is averaged over the cell's molecules. The change of work function is that of the vacuum level over the face, against that under the slab. It leaves out band bending.", "layers": [{"molecules_per_nm²": 3.79, "area_per_molecule_Å²": 26.4, "molecules_in_the_cell": 2, "k_points": "3×3", "energy_of_the_equation_per_molecule_eV": {"rev-vdW-DF2": -2.96, "r²SCAN+rVV10": -3.28, "optB88-vdW": -3.35, "BEEF-vdW": -2.27}, "energy_per_area_in_rev-vdW-DF2_eV_per_nm²": -11.2, "change_of_work_function_eV": {"rev-vdW-DF2": -2.76, "r²SCAN+rVV10": -2.83, "optB88-vdW": -2.78, "BEEF-vdW": -2.72}, "tilt_of_each_tail_degrees": [23, 23], "thickness_Å": 9.0, "each_molecule's_bonds_to_the_face_Å": ["O–Hf 2.26, O–Hf 2.26, O–Hf 2.49", "O–Hf 2.24, O–Hf 2.29, O–Hf 2.47"], "packings_relaxed_with_the_potential": 477, "DFT's_other_packings_above_it_eV_per_molecule": [0.06, 0.1, 0.14], "notes_on_the_results": {"doubts": ["One of the face's O has moved by 0.8 Å under the layer, and the values include that change of the face."]}}, {"molecules_per_nm²": 2.53, "area_per_molecule_Å²": 39.6, "molecules_in_the_cell": 2, "k_points": "2×3", "energy_of_the_equation_per_molecule_eV": {"rev-vdW-DF2": -3.03, "r²SCAN+rVV10": -3.35, "optB88-vdW": -3.39, "BEEF-vdW": -2.48}, "energy_per_area_in_rev-vdW-DF2_eV_per_nm²": -7.6, "change_of_work_function_eV": {"rev-vdW-DF2": -2.19, "r²SCAN+rVV10": -2.22, "optB88-vdW": -2.2, "BEEF-vdW": -2.15}, "tilt_of_each_tail_degrees": [48, 46], "thickness_Å": 7.6, "each_molecule's_bonds_to_the_face_Å": ["O–Hf 2.10, O–Hf 2.28", "O–Hf 2.09, O–Hf 2.22"], "packings_relaxed_with_the_potential": 401, "DFT's_other_packings_above_it_eV_per_molecule": [0.14, 0.18, 0.3], "notes_on_the_results": {"doubts": ["One of the face's O has moved by 2.1 Å under the layer, and the values include that change of the face."]}}], "between_the_densities": {"molecules_per_nm²_with_the_lowest_energy_per_molecule": {"rev-vdW-DF2": 2.53, "r²SCAN+rVV10": 2.53, "optB88-vdW": 2.53, "BEEF-vdW": 2.53}, "one_density_is_within_0.05_eV_of_the_lowest_in_every_method": true, "energy_of_each_added_molecule_eV": {"from 2.53 to 3.79 per nm²": {"rev-vdW-DF2": -2.8, "r²SCAN+rVV10": -3.1, "optB88-vdW": -3.2, "BEEF-vdW": -1.9}}, "note": "An added molecule's energy is a small difference between two layers, which magnifies their errors several times."}, "structure_of_one_layer": {"molecules_per_nm²": 3.79, "cell_Å": [[-5.089, 5.184, 0.0], [-5.089, -5.184, 0.0], [0.0, 0.0, 42.0]], "atoms_Å": ["O -6.14 -1.50 1.00 held", "O -3.80 1.03 1.26 held", "Hf -7.37 -0.23 1.89 held", "Hf -4.98 2.40 2.10 held", "O -8.63 -1.51 2.67 held", "O -1.46 1.30 3.00 held", "O -6.24 -1.22 3.57", "O -4.22 1.60 4.00", "Hf -7.70 -2.38 4.46", "Hf -0.34 0.22 4.83", "O -8.93 -1.00 5.28", "O -1.90 1.30 5.75", "O -6.57 -1.34 6.16", "O -4.65 0.96 6.68", "Hf -8.10 -0.23 7.11", "Hf -5.87 -2.81 7.47", "O -4.22 3.53 7.92", "O -2.31 1.30 8.39", "O -6.99 -1.24 8.80", "O -5.07 -3.62 9.30", "Hf -3.44 2.74 9.75", "Hf -1.13 0.16 10.13", "O -4.60 4.19 10.57", "O -2.94 0.95 10.89", "O -6.14 3.69 1.00 held", "O -8.89 1.03 1.26 held", "Hf -2.28 -0.23 1.89 held", "Hf -4.98 -2.79 2.10 held", "O -3.54 -1.51 2.67 held", "O -6.55 1.30 3.00 held", "O -6.24 3.96 3.57", "O -4.22 -3.58 4.00", "Hf -2.61 -2.38 4.46", "Hf -5.43 0.22 4.83", "O -3.84 -1.00 5.28", "O -6.99 1.30 5.75", "O -1.48 -1.34 6.16", "O -4.65 -4.22 6.68", "Hf -3.01 -0.23 7.11", "Hf -5.87 2.37 7.47", "O -4.22 -1.65 7.92", "O -7.40 1.30 8.39", "O -1.90 -1.24 8.79", "O -5.07 1.57 9.30", "Hf -3.45 -2.45 9.75", "Hf -6.21 0.17 10.13", "O -4.61 -1.00 10.57", "O -8.02 0.95 10.90", "O -7.06 -1.83 11.35", "C -6.26 -2.50 12.14", "O -5.78 -3.64 11.87", "C -5.93 -1.90 13.45", "C -4.99 -2.53 14.29", "C -4.71 -2.02 15.54", "C -5.36 -0.85 16.01", "C -6.26 -0.20 15.15", "C -6.55 -0.72 13.89", "C -5.10 -0.34 17.38", "C -4.76 -1.22 18.42", "C -4.54 -0.75 19.71", "C -4.64 0.62 19.99", "C -4.98 1.51 18.97", "C -5.22 1.03 17.68", "H -4.49 -3.44 13.93", "H -3.98 -2.52 16.18", "H -6.78 0.70 15.48", "H -7.29 -0.23 13.25", "H -4.70 -2.30 18.22", "H -4.29 -1.46 20.50", "H -4.47 0.98 21.00", "H -5.07 2.58 19.17", "H -5.47 1.74 16.89", "O -0.68 -3.60 11.86", "C -1.17 -2.46 12.12", "O -1.99 -1.81 11.33", "C -0.84 -1.82 13.41", "C -1.68 -0.84 13.96", "C -1.40 -0.31 15.22", "C -0.27 -0.73 15.95", "C 0.59 -1.68 15.36", "C 0.30 -2.23 14.12", "C -0.01 -0.24 17.32", "C -1.07 0.13 18.17", "C -0.83 0.53 19.48", "C 0.48 0.58 19.97", "C 1.55 0.24 19.14", "C 1.30 -0.16 17.82", "H -2.55 -0.50 13.40", "H -2.06 0.45 15.64", "H 1.47 -2.02 15.90", "H 0.95 -3.00 13.67", "H -2.10 0.06 17.82", "H -1.67 0.79 20.13", "H 0.67 0.89 21.01", "H 2.58 0.29 19.50", "H 2.15 -0.42 17.18", "H -8.73 0.21 10.88", "H -3.64 0.21 10.88"]}, "run_times": ["rev-vdW-DF2 relaxation of a molecule in VASP, with the learned potential PET-MAD-S choosing the steps, 2 runs (25 atoms): 323 to 347 s each on 32 vCPUs (AMD EPYC).", "single points of a molecule in VASP, in rev-vdW-DF2, optB88-vdW, BEEF-vdW (25 atoms): 504 s on 32 vCPUs (AMD EPYC).", "single points of a molecule in VASP, in r²SCAN+rVV10 (25 atoms): 459 s on 32 vCPUs (AMD EPYC).", "search over packings with the learned potential PET-MAD-S and D3, 14 runs (70 to 122 atoms): 708 to 1,714 s each on 32 vCPUs (AMD EPYC, Intel Xeon).", "rev-vdW-DF2 relaxation in VASP, with the learned potential PET-MAD-S choosing the steps, 10 runs (72 to 122 atoms): 356 to 1,712 s each on 32 vCPUs (AMD EPYC, Intel Xeon).", "rev-vdW-DF2 relaxation in VASP, with the learned potential PET-MAD-S choosing the steps, 4 runs (48 atoms): 367 to 1,115 s each on 16 vCPUs (AMD EPYC).", "single points in VASP, in rev-vdW-DF2, optB88-vdW, BEEF-vdW, 3 runs (72 to 122 atoms): 711 to 1,086 s each on 32 vCPUs (AMD EPYC).", "single points in VASP, in r²SCAN+rVV10, 4 runs (48 to 122 atoms): 788 to 1,782 s each on 32 vCPUs (AMD EPYC).", "single points in VASP, in rev-vdW-DF2, with spin, 2 runs (98 to 122 atoms): 737 to 1,339 s each on 32 vCPUs (AMD EPYC).", "single points in VASP, in rev-vdW-DF2, optB88-vdW, BEEF-vdW (48 atoms): 1,299 s on 16 vCPUs (AMD EPYC)."]}